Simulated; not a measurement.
{"material": "I4/mmm VNi₃(001) on P4/nmm Ba₂OTe(001)", "family": "metals on semiconductors and insulators", "design": {"substrate": "Ba2OTe", "film": "VNi3", "fit": 1}, "method": "One abrupt interface between two stoichiometric slabs in vacuum, at 0 K, with the film strained to the substrate. Indices are on the axes of each space group's standard setting. Each crystal was relaxed beforehand in r²SCAN+rVV10 in VASP. The learned potential PET-MAD ranked its faces and endings, and with D3 chose the arrangement, and but for magnetic metals and some other magnets set the film's thinning and inner displacements and each slab's far face, which DFT holds as they are. r²SCAN+rVV10 in our DFT code (PAW, 480 eV, dipole correction) relaxed up to 6 Å on each side of the interface, and the same atoms of each slab alone, for up to three pairs of endings. The values are those of the pair with the highest work of separation less the cost of its two cuts, which is the potential's less what the bare slabs gain in DFT. Band edges are those of the unstrained bulk crystals in HSE06, plus any spin–orbit shift from r²SCAN in VASP, lined up by the atoms' potentials in each slab's middle, and followed to the interface along any field there.", "check_against_measurements": {"summary": "The barriers were compared with published measurements on 249 pairs, whatever face was measured and with a pair's two barriers related by its measured gap, and were 0.45 eV off for electrons and 0.53 for holes (root mean square), with the largest misses on wide gaps. Their differences between two substrates under one metal beat predicting none, though for electrons only narrowly without the gaps of over 5 eV, but those between two metals on one substrate didn't: they were 0.44 eV off against 0.38, though 70% of those measured at 0.2 eV or more had the right sign. The works were compared with those of 62 pairs, mostly from liquid drops on ceramics or glass and then raised by 28% (the median by which the solid metals' calculated surface energies exceed their liquids' measured surface tensions), and were 0.76 J/m² too high on average, most of all on nitrides, SiC and diamond, and their differences were worse than predicting none (1.04 against 0.54 J/m²). The dipole is unchecked. Where two metals' barriers were calculated to differ by 0.65 eV or more, the measured difference was typically a third of that, so a ranking of metals is the calculation's, and may not hold in real contacts. The 25 electron barriers that were calculated at 0.6 eV or less, with 1.5 eV or more for holes, were 0.5 eV too low on average. About a fifth of the library was added after this comparison: most of its magnets, ordered alloys and semimetals, every crystal of over 24 atoms, and those with Pr, Nd or a noble gas. Eleven electron barriers with those metals, seven of them Cr's, were then 0.77 eV off, or 0.43 without Cr on BN, which was 2.2 eV too low. Three more were stopped unfinished.", "properties": {"electron barrier": {"bar": "missed, with an error in a change of substrate of 0.63 eV, against a bar of 0.40 and 1.31 for predicting no change", "least_change_taken_as_resolved": "0.65 eV"}, "hole barrier": {"bar": "missed, with an error in a change of substrate of 0.80 eV, against a bar of 0.40 and 1.71 for predicting no change", "least_change_taken_as_resolved": "0.8 eV"}}, "failed": {"a barrier's change between two metals on one substrate": "an error of 0.44 eV, against a bar of 0.40 and 0.38 for predicting no change", "work of separation": "an error in a change of 1.04 J/m², against a bar of 0.45 and 0.54 for predicting no change"}}, "known_limit": "Against measurements of liquid metals on crystals with a gap, this method's works of separation did worse than predicting no change. They are those of ideal, clean faces, and can be many times the measured ones, above all on diamond, SiC and nitrides.", "warnings": ["Nothing tests how far the two crystals would react in time, or whether this interface could be grown. Other faces, endings or oxygen contents can give very different values."], "substrate": {"formula": "Ba2OTe", "space_group": "P4/nmm", "lattice_lengths_A": [5.042, 5.042, 9.982], "face": "(001)", "cells_in_the_ending": 1, "outer_planes_before_relaxing": "Ba, Te at 0.4 Å, O at 2.4 Å", "on_the_relaxed_bare_face": "each element's outermost atom lies at a depth of 0.0 Å for Ba, 0.3 Å for Te and 2.4 Å for O", "hse06_gap_eV": 2.42, "r2scan_rvv10_gap_without_spin_orbit_coupling_eV": 2.1, "spin_orbit_coupling_included": true, "bare_ionisation_energy_eV": 4.45, "bare_electron_affinity_eV": 2.03}, "film": {"formula": "VNi3", "space_group": "I4/mmm", "lattice_lengths_A": [3.484, 3.484, 7.109], "face": "(001)", "cells_in_the_ending": 1, "outer_planes_before_relaxing": "Ni₂, VNi at 1.8 Å", "on_the_relaxed_bare_face": "each element's outermost atom lies at a depth of 0.0 Å for Ni and 1.6 Å for V", "note": "The lattice lengths are the unstrained crystal's, and the bare levels the strained film's.", "bare_work_function_eV": 4.56}, "fit": "2 cells of VNi₃(001) on 1 of Ba₂OTe(001), with [1-10] along [100], in 25.4 Å² and 48 atoms; the film is strained by +2.3% and +2.3% in the plane and −2.4% along its normal", "values": {"electron_barrier_eV": 0.21, "hole_barrier_eV": 2.21, "work_of_separation_J_per_m2": 1.19, "shortest_distance_across_A": 2.75, "interface_dipole_eV": 2.32}, "standard_errors": {"work_of_separation_J_per_m2": 0.05, "electron_barrier_eV": 0.22, "hole_barrier_eV": 0.22, "interface_dipole_eV": 0.09, "shortest_distance_across_A": 0.01}, "definitions": {"electron_barrier_eV": "The substrate's conduction edge less the Fermi level.", "hole_barrier_eV": "The Fermi level less the substrate's valence edge.", "work_of_separation_J_per_m2": "The energy to part the interface into two relaxed slabs, with the film still strained.", "shortest_distance_across_A": "The shortest distance between an atom of the substrate and one of the film.", "interface_dipole_eV": "How far joining raises the film's levels against the substrate's, from where a common vacuum level puts them.", "standard_errors": "Rough allowances for tied endings, a field in a slab, charge in r²SCAN's bands or a semimetal's gap on the k-mesh. They aren't statistical, and leave out the method's own error."}, "search": ["the learned potential PET-MAD, with D3's dispersion, relaxed 32 placings of 2 pairs of endings, and has a work of separation of 1.14 J/m² for this one", "Ba₂OTe ends, before relaxing and in one cell of its face, in Ba, Te at 0.4 Å, O at 2.4 Å", "VNi₃ ends, before relaxing and in one cell of its face, in Ni₂, VNi at 1.8 Å"], "other_endings": ["in the same DFT with VNi₃ ending in VNi, Ni₂ at 1.8 Å, which ranks 0.10 J/m² behind: electron barrier 0.65 eV, hole barrier 1.76 eV, dipole +2.14 eV and work of separation 1.10 J/m², with a bare work function of 4.82 eV for VNi₃ and V–Te nearest across (its joined cell's furthest atom, of V, moved 0.27 Å)", "another pair of endings ties with the first, in this ranking or in the potential's alone, so its values could have come first"], "bonding": "shortest distance across 2.75 Å (Ni–Te, the film's atom first); contacts within 1.17 times their covalent radii and 0.7 Å of both atoms' shortest: Ni–Te 7.9 per nm² at 2.75–2.77 Å, Ni–Ba 11.8 per nm² at 2.90–3.45 Å", "structure": {"cell_A": [[5.042, 0.0, 0.0], [0.0, 5.042, 0.0], [0.0, 0.0, 44.8]], "symbols": "Ba Te O Ba Ba O Te Ba Ba Te O Ba Ba O Te Ba V Ni Ni Ni V Ni Ni Ni V Ni Ni Ni V Ni Ni Ni V Ni Ni Ni V Ni Ni Ni V Ni Ni Ni V Ni Ni Ni", "substrate_atoms": 16, "positions_from_the_learned_potential_A": [[0.0, 2.52, 6.92], [2.52, 0.0, 7.24], [0.0, 2.53, 9.3], [5.04, 5.04, 10.2], [2.51, 2.52, 10.2], [2.52, 0.0, 11.08], [0.0, 2.52, 13.16], [2.52, 0.0, 13.52], [0.0, 2.52, 16.83], [2.52, 0.0, 17.18], [0.0, 2.52, 19.27], [5.03, 5.04, 20.1], [2.52, 2.51, 20.12], [2.51, 5.03, 20.92], [5.02, 2.5, 23.36], [2.5, 5.03, 23.37], [1.53, 2.49, 37.88], [1.53, 5.01, 37.86], [2.79, 1.22, 36.19], [0.27, 1.22, 36.19], [1.52, 5.01, 34.43], [1.53, 2.49, 34.45], [0.27, 1.22, 32.72], [2.79, 1.22, 32.72], [1.53, 2.48, 30.98], [1.53, 5.01, 30.98], [2.79, 1.22, 29.25], [0.27, 1.22, 29.28], [1.47, 5.0, 27.48], [1.48, 2.49, 27.53], [0.23, 1.24, 25.79], [2.79, 1.24, 26.0], [4.05, 5.01, 37.88], [4.05, 2.48, 37.86], [0.27, 3.74, 36.19], [2.79, 3.74, 36.19], [4.05, 2.49, 34.43], [4.05, 5.01, 34.45], [2.79, 3.74, 32.72], [0.27, 3.74, 32.72], [4.05, 5.01, 30.98], [4.05, 2.48, 30.98], [0.27, 3.75, 29.28], [2.79, 3.75, 29.25], [4.1, 2.49, 27.55], [4.1, 5.0, 27.5], [2.79, 3.72, 26.0], [0.23, 3.73, 25.79]], "relaxed_positions_A": [[0.0, 2.52, 6.92], [2.52, 0.0, 7.24], [0.0, 2.53, 9.3], [5.04, 5.04, 10.2], [2.51, 2.52, 10.2], [2.52, 0.0, 11.08], [0.0, 2.52, 13.16], [2.52, 0.0, 13.52], [0.0, 2.52, 16.83], [2.52, 0.0, 17.18], [0.0, 2.52, 19.27], [5.0, 5.04, 20.13], [2.5, 2.51, 20.14], [2.46, 5.03, 20.95], [4.91, 2.5, 23.37], [2.4, 5.03, 23.42], [1.57, 2.49, 37.9], [1.57, 5.01, 37.87], [2.83, 1.23, 36.2], [0.31, 1.23, 36.2], [1.56, 5.01, 34.44], [1.57, 2.49, 34.46], [0.3, 1.23, 32.73], [2.83, 1.23, 32.73], [1.56, 2.49, 30.99], [1.56, 5.01, 30.99], [2.82, 1.22, 29.26], [0.31, 1.22, 29.3], [1.52, 5.01, 27.48], [1.51, 2.49, 27.52], [0.26, 1.26, 25.81], [2.84, 1.26, 25.99], [4.09, 5.01, 37.9], [4.09, 2.49, 37.87], [0.31, 3.75, 36.2], [2.83, 3.75, 36.2], [4.08, 2.49, 34.44], [4.09, 5.01, 34.46], [2.83, 3.75, 32.73], [0.3, 3.75, 32.73], [4.09, 5.01, 30.99], [4.09, 2.49, 30.99], [0.31, 3.75, 29.3], [2.82, 3.75, 29.27], [4.14, 2.49, 27.58], [4.13, 5.01, 27.51], [2.84, 3.72, 25.99], [0.26, 3.72, 25.81]], "largest_force_eV_per_A": 0.046}, "run_times": ["structure search with the learned potential PET-MAD and D3 (48 atoms): 100 s on 16 vCPUs (Intel Xeon).", "r²SCAN+rVV10 potentials and edges of a bulk crystal in our DFT code (8 atoms): 6 s on 16 vCPUs (AMD EPYC).", "HSE06 band edges of a bulk crystal in our DFT code (8 atoms): 8 s on 16 vCPUs (AMD EPYC).", "r²SCAN+rVV10 relaxation of a slab in our DFT code, 5 runs (16 to 48 atoms): 40 to 273 s each on 16 vCPUs (Intel Xeon).", "r²SCAN+rVV10 single point of a slab in our DFT code, 5 runs (16 to 48 atoms): 25 to 242 s each on 16 vCPUs (Intel Xeon)."]}